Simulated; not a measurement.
{"film": "amorphous In–Ga–Zn oxide (In:Ga:Zn = 4:2:3)", "defect": "one added O", "series": "Added O atoms in amorphous In–Ga–Zn oxide (In:Ga:Zn = 4:2:3), from site to site", "method": "Plane-wave PAW DFT in our DFT code, at the one k-point (¼, ¼, ¼) and at the film's own fixed lattice. r²SCAN found the structures, with the middle of a smooth cutoff at 330 eV in the searches and then at 540 eV. HSE06, DD-PBE0 and HISS are single points at those structures, at 510 eV. DD-PBE0 has 1/ε∞ = 0.267 of exact exchange, by the film's calculated ε∞, and HISS is a double range-separated hybrid. An even number of electrons was relaxed without spin, and then tested for a lower magnetic state in r²SCAN, but in the hybrids only at a peroxide's saddles with a narrow gap. \"HSE06, relaxed\" is no single point, but has each structure converged again in HSE06. At each charge DFT relaxed starting structures about the site. Where a first round of those gave a form of the wanted sort, with an even number of electrons, a learned potential proposed more. The lowest form of that sort was taken, which needn't be the lowest in the cell. Where hops were searched, it then settled, step by step, into any lower minimum that it reaches with its charge kept, either over less than 0.2 eV or, if that minimum is no hop away, by a way no higher than its lowest hop. The film wasn't annealed about it. At −2 the added O is an oxide ion like the rest, and is taken to be the one that is left over when all O are matched to the perfect film's sites by the least movement. At 0 two O are bonded, as a peroxide. The first starts lay within about 3.5 Å of the chosen O, and were followed wherever they relaxed to. The charge −1, which has one hole within 4.2 Å of the added O, was searched from their forms. A single hole counts as trapped if two atoms have at least 0.45 of its spin in r²SCAN, by Hirshfeld's moments. r²SCAN tends to spread a hole, and to distort the film too little about it. It may find none where a hybrid would, and the hybrids' single points may bind one too weakly. That, or a missed form, would make the correlation energy U too low. So a hole was also relaxed in HSE06 directly, with the metals pushed back from one O near the defect, and the spin set there. It began from r²SCAN's lowest minimum, or from the form with no hole, and r²SCAN's starts may include its result. In \"HSE06, relaxed\", levels and comparisons between sites take the lower of the two forms, unless that hole went over 4.2 Å away. Where it's over 0.1 eV the lower, those comparisons leave out the other methods' values that involve this charge, as a film's means always do. They leave out those values in every method where HSE06's hole didn't stay at the defect, and r²SCAN's lies over 0.2 eV above one that spread or went elsewhere. A hop moves the defect by over 1.5 Å, or changes which anions are bonded to each other. It keeps its charge all the way, and in r²SCAN has a barrier back of at least 0.15 eV. Ways on which the charge leaves for a band weren't aimed at, and don't count. An oxide ion often moves by pushing on the next, so any O within 3 Å of it may make that move. But where the spare's own place moves no more than 1.5 Å, it's called a rearrangement, and isn't ranked among the ion's hops. A peroxide's paths were searched without spin, so a lower one on which its two holes part would be missed. A hop's barrier is r²SCAN's highest saddle over the start, with no zero-point energy or correction for images. Where it has several, those within 0.1 eV of that one were tested too, and some lower ones, as where its prefactor is large. So was every saddle at which a peroxide's bond is over 1.6 Å long, or shared with a third O, as the hybrids raise those. Its rate adds the waiting time over any of them that lengthens the wait by a quarter or more in some method. An untested one may still be the slowest. A rate is along that one way, and counts no time in any minimum but the start. A hop's end may fall further. A single hop may be undone, so these aren't the activation energies of diffusion. Climbing-image nudged elastic bands (NEBs) ran towards the likeliest neighbouring minima. A saddle was sought at each hump, and any that converged was relaxed down both sides, until saddles, or NEBs with no hump, joined the two ends, or a few rounds had run. The lowest hops found are given, with each sort of end in turn. Rates are from harmonic transition-state theory with quantum modes and no thermal expansion, times Skodje and Truhlar's tunnelling factor for a parabolic barrier. A prefactor is one saddle's rate divided by exp(−barrier/kT), so it includes the zero-point energy, which the barrier leaves out. Every method's rate has r²SCAN's prefactor, in which any other mode within 15 cm⁻¹ of zero counts as 15. The modes are the whole cell's, at the lower cutoff. Structures and charges are r²SCAN's. A way that was still unjoined after a few rounds of NEBs was dropped, unless those put it under every joined hop, in which case more were run. In, Ga and Zn count as bonded to O, F or N within 2.65, 2.35 and 2.5 Å, and to Cl within 0.35 more. Two anions are bonded within 2.1 Å, or 2.3 with Cl. A metal's count of O leaves out an added O₂. Its bond to O is broken or made if it passes that length by 0.15 Å on both sides.", "film's_making": "The film is modelled by 6 cubic, periodic and stoichiometric cells of 168 atoms, with no surface and no hydrogen of their own. A learned potential cooled each from a melt, at 10 K/ps from 1,900 to 700 K, at no pressure. 2 more of this film's cells were dropped for beginning to crystallise. r²SCAN relaxed the cells to zero pressure, though a cube keeps a shear stress of about 1 GPa, and aged them: it put a vacancy (neutral, and +2) or a proton at each O, or a hydride beside each metal atom, relaxed, undid that and relaxed again, and kept any form that was over 0.04 eV lower with no O–O or metal–metal bond. A wider search can still find lower ones. A sputtered or ALD film isn't made so, and its structure may differ.", "known_errors": "At 14 sites of seven such defects in two compositions, r²SCAN's search was repeated with about twice the starts and paths. Two, of F and Cl in an O's place, found lower starts and hadn't ended. Of the others' 14 lowest barriers, eight stayed within 0.05 eV, and six fell, by 3 to 23%, so a lower hop is often missed. Converged again in cells four times as large, in r²SCAN at the lower cutoff, 13 barriers moved by 0.06 eV (root mean square; 4% of their mean), and one of them by about 20%. Another, which moves 26 atoms, didn't converge there. At the same structures, 94 r²SCAN barriers, none of them O₂'s, differed in VASP by 0.05 eV (root mean square; 4% of their mean), and the oxide ion's by 9%. Against the RPA at the same structures, 131 barriers of F, Cl, N₂ and the oxide ion differed by 8% in r²SCAN, 4% in HSE06, 5% in DD-PBE0 and 14% in HISS (root mean squares, over their mean of 1.3 eV). But 31 of a peroxide were on average 5% under the RPA's in r²SCAN, and 28% over it in HSE06, 33% in DD-PBE0 and 55% in HISS. These defects' prefactors weren't tested, and nor was the harmonic approximation.", "lab_check": "We know of no measured barrier or rate that is surely this defect's, so these values are unchecked.", "cell": {"atoms": "In32 Ga16 Zn24 O96", "side_Å": 12.96, "film's_density_g/cm³": 6.04}, "site": "cell 4, site 80, an O that was chosen at random, apart from its cell's others", "charges": [{"charge": "−2", "start": {"it_is": "an oxide ion", "its_anions": [{"atom": "O", "its_metals_(and_how_many_O_each_has)": "Ga at 1.83 Å (4 O), Zn at 2.00 Å (5 O), In at 2.16 Å (5 O), In at 2.34 Å (6 O)", "Bader_charge_e": -1.32}]}, "other_charges'_lowest_forms,_with_electrons_at_the_conduction_edge": {"0": {"away_Å": 7.5, "over_this_start,_with_that_move_but_no_barrier_eV": {"r²SCAN": 1.69, "HSE06": 1.87, "DD-PBE0": 2.6, "HISS": 2.54, "HSE06, relaxed": 1.93}}, "−1": {"away_Å": 0.4, "over_this_start,_with_that_move_but_no_barrier_eV": {"HSE06, relaxed": 1.33}}}, "search": "43 relaxations at neighbouring places, 30 NEBs and 28 saddles, some of which may be the same", "hops": [{"hop": "the spare oxide ion moves on", "the_spare's_place_moves,_whichever_O_takes_it,_by_Å": 1.58, "saddles_on_the_way": 1, "film's_change": {"furthest_move": "O by 1.58 Å", "move_over_0.5_Å": "5 O and 2 Ga", "bonds_broken": "2 In–O and 1 Zn–O", "bonds_made": "2 In–O and 2 Ga–O"}, "saddle": {"its_unstable_mode_moves_most": "O", "moving_O's_metals": "Ga at 1.92 Å (5 O), In at 2.11 Å (5 O), In at 2.18 Å (6 O)", "atoms_within_3.5_Å_of_the_moving_O_xyz": "O 0.00 0.00 0.00; Ga -1.24 1.02 1.05; In -0.70 -1.95 0.41; In 1.50 -0.24 -1.57; Ga 1.20 2.14 0.55; O -1.72 -0.72 1.74; O 1.21 -2.20 -0.71; O -0.67 2.54 -0.19; O 0.16 1.52 2.19; O 1.71 1.79 -1.25; Zn -1.95 -0.36 -2.03; O -0.34 0.27 -2.87; In 1.16 -0.20 2.80; O -1.46 -2.26 -1.49; Zn 0.03 2.26 -2.22; O 2.70 1.41 1.52", "imaginary_wavenumber_cm⁻¹": 115}, "end": {"it_is": "an oxide ion", "its_anions": [{"atom": "O", "its_metals_(and_how_many_O_each_has)": "In at 2.17 Å (5 O), Ga at 2.17 Å (6 O), Ga at 2.27 Å (5 O), In at 2.28 Å (6 O), In at 2.30 Å (6 O)", "Bader_charge_e": -1.33}]}, "end_over_the_start_eV": {"r²SCAN": 0.26, "HSE06": 0.35, "DD-PBE0": 0.37, "HISS": 0.52}, "barrier_eV": {"r²SCAN": 0.45, "HSE06": 0.5, "DD-PBE0": 0.52, "HISS": 0.64, "HSE06, relaxed": 0.51}, "barrier's_range_across_methods": {"eV": 0.19, "percent_of_their_mean": 36}, "zero-point_change_eV": -0.03, "rates": {"100 °C": {"prefactor_THz": 4.9, "log10_of_the_rate_per_second": {"r²SCAN": 6.7, "HSE06": 5.9, "DD-PBE0": 5.7, "HISS": 4.1, "HSE06, relaxed": 5.8}, "range_in_decades": 2.6}, "250 °C": {"prefactor_THz": 4.2, "log10_of_the_rate_per_second": {"r²SCAN": 8.3, "HSE06": 7.8, "DD-PBE0": 7.6, "HISS": 6.5, "HSE06, relaxed": 7.7}, "range_in_decades": 1.8}, "400 °C": {"prefactor_THz": 4.0, "log10_of_the_rate_per_second": {"r²SCAN": 9.3, "HSE06": 8.8, "DD-PBE0": 8.7, "HISS": 7.8, "HSE06, relaxed": 8.8}, "range_in_decades": 1.4}}, "notes": ["At the end, relaxing in HSE06 led to another structure, with a move of 0.7 Å, so that has no value."]}, {"hop": "the spare oxide ion moves on", "the_spare's_place_moves,_whichever_O_takes_it,_by_Å": 3.72, "saddles_on_the_way": 1, "film's_change": {"furthest_move": "O by 1.79 Å", "move_over_0.5_Å": "4 O", "bonds_broken": "4 In–O and 2 Zn–O", "bonds_made": "4 In–O, 1 Ga–O and 2 Zn–O"}, "saddle": {"its_unstable_mode_moves_most": "O", "moving_O's_metals": "Zn at 1.92 Å (5 O), Ga at 1.98 Å (5 O), In at 2.01 Å (5 O)", "atoms_within_3.5_Å_of_the_moving_O_xyz": "O 0.00 0.00 0.00; Zn -0.89 -0.33 1.67; Ga -0.91 1.61 -0.71; In 1.21 -1.29 -0.96; O -2.18 1.03 0.49; O -0.32 1.40 -2.40; In -2.17 -1.21 -1.62; O -0.22 2.92 0.53; O 2.89 -0.75 0.30; O -0.34 -2.01 -2.26; O 0.49 0.01 3.03; Zn 1.30 2.49 1.68; O -0.30 -2.46 2.21; O -1.95 -2.84 -0.24; O 2.12 -0.60 -2.68; In 2.55 -0.35 2.33", "imaginary_wavenumber_cm⁻¹": 126}, "end": {"it_is": "an oxide ion", "its_anions": [{"atom": "O", "its_metals_(and_how_many_O_each_has)": "Zn at 1.94 Å (5 O), In at 2.05 Å (5 O), Ga at 2.18 Å (5 O), In at 2.22 Å (6 O)", "Bader_charge_e": -1.29}]}, "end_over_the_start_eV": {"r²SCAN": 1.18, "HSE06": 1.19, "DD-PBE0": 1.2, "HISS": 1.24, "HSE06, relaxed": 1.19}, "barrier_eV": {"r²SCAN": 1.43, "HSE06": 1.45, "DD-PBE0": 1.46, "HISS": 1.51, "HSE06, relaxed": 1.45}, "barrier's_range_across_methods": {"eV": 0.07, "percent_of_their_mean": 5}, "zero-point_change_eV": -0.01, "rates": {"100 °C": {"prefactor_THz": 12.0, "log10_of_the_rate_per_second": {"r²SCAN": -6.3, "HSE06": -6.5, "DD-PBE0": -6.6, "HISS": -7.2, "HSE06, relaxed": -6.5}, "range_in_decades": 1.0}, "250 °C": {"prefactor_THz": 12.0, "log10_of_the_rate_per_second": {"r²SCAN": -0.7, "HSE06": -0.8, "DD-PBE0": -0.9, "HISS": -1.4, "HSE06, relaxed": -0.9}, "range_in_decades": 0.7}, "400 °C": {"prefactor_THz": 12.0, "log10_of_the_rate_per_second": {"r²SCAN": 2.4, "HSE06": 2.3, "DD-PBE0": 2.2, "HISS": 1.8, "HSE06, relaxed": 2.3}, "range_in_decades": 0.5}}}], "barriers_of_the_other_hops_that_were_found,_in_r²SCAN_at_the_lower_cutoff_eV": [1.61, 2.17, 2.18], "notes": ["While its hops were searched, it settled 0.06 eV under the first search's lowest form, in r²SCAN, and they start from there."]}, {"charge": "0", "start": {"it_is": "a peroxide ion", "bonds": ["O–O at 1.452 Å"], "its_anions": [{"atom": "O", "its_metals_(and_how_many_O_each_has)": "Zn at 1.91 Å (4 O), Zn at 2.05 Å (5 O)", "Bader_charge_e": -0.7}, {"atom": "O", "its_metals_(and_how_many_O_each_has)": "In at 2.13 Å (6 O), In at 2.28 Å (7 O), In at 2.52 Å (6 O)", "Bader_charge_e": -0.71}]}, "other_charges'_lowest_forms,_with_electrons_at_the_conduction_edge": {"−1": {"away_Å": 7.8, "over_this_start,_with_that_move_but_no_barrier_eV": {"HSE06, relaxed": -0.61}}, "−2": {"away_Å": 7.5, "over_this_start,_with_that_move_but_no_barrier_eV": {"r²SCAN": -1.69, "HSE06": -1.87, "DD-PBE0": -2.6, "HISS": -2.54, "HSE06, relaxed": -1.93}}}, "search": "36 relaxations at neighbouring places, 10 NEBs and 14 saddles, some of which may be the same", "hops": [{"hop": "the O–O bond passes to another pair of O", "saddles_on_the_way": 2, "film's_change": {"furthest_move": "O by 2.31 Å", "move_over_0.5_Å": "2 O", "bonds_broken": "2 In–O", "bonds_made": "1 In–O and 1 Zn–O"}, "saddle": {"its_unstable_mode_moves_most": "O", "bonds": ["O–O at 1.884 Å", "O–O at 2.013 Å"], "its_anions": [{"atom": "O", "its_metals_(and_how_many_O_each_has)": "Zn at 1.94 Å (4 O), In at 2.08 Å (6 O), In at 2.16 Å (6 O)", "Bader_charge_e": -0.99}, {"atom": "O", "its_metals_(and_how_many_O_each_has)": "Zn at 1.98 Å (5 O), Zn at 2.11 Å (5 O), In at 2.17 Å (6 O)", "Bader_charge_e": -1.06}, {"atom": "O", "its_metals_(and_how_many_O_each_has)": "Zn at 2.24 Å (5 O), In at 2.29 Å (6 O), In at 2.63 Å (6 O)", "Bader_charge_e": -0.67}], "moving_O's_metals": "Zn at 2.24 Å (5 O), In at 2.29 Å (6 O), In at 2.63 Å (6 O)", "atoms_within_3.5_Å_of_the_moving_O_xyz": "O 0.00 0.00 0.00; O -0.98 1.57 0.34; O 1.68 -1.08 -0.26; Zn 1.86 0.75 -0.99; In -1.02 -1.21 1.66; Zn -0.91 1.74 -1.59; O 0.67 -0.19 2.53; In 0.63 1.87 1.74; O 1.57 2.45 -0.03; O 0.74 1.24 -2.55; Zn 0.03 -0.63 -2.99; O -1.88 -2.44 0.04; O -1.79 0.14 -2.58; In 2.12 -1.79 1.74; O 0.23 -2.44 -2.22; O -2.54 0.11 2.18; In -2.82 -1.28 -1.48; O 0.27 -2.96 1.75", "imaginary_wavenumber_cm⁻¹": 329}, "end": {"it_is": "a peroxide ion", "bonds": ["O–O at 1.492 Å"], "its_anions": [{"atom": "O", "its_metals_(and_how_many_O_each_has)": "Zn at 2.01 Å (5 O), In at 2.16 Å (6 O), In at 2.29 Å (5 O)", "Bader_charge_e": -0.74}, {"atom": "O", "its_metals_(and_how_many_O_each_has)": "In at 2.19 Å (6 O), Zn at 2.46 Å (5 O), In at 2.53 Å (6 O)", "Bader_charge_e": -0.66}]}, "end_over_the_start_eV": {"r²SCAN": 0.33, "HSE06": 0.43, "DD-PBE0": 0.45, "HISS": 0.58, "HSE06, relaxed": 0.43}, "barrier_eV": {"r²SCAN": 0.97, "HSE06": 1.42, "DD-PBE0": 1.48, "HISS": 1.85, "HSE06, relaxed": 1.43}, "barrier's_range_across_methods": {"eV": 0.87, "percent_of_their_mean": 61}, "zero-point_change_eV": -0.08, "rates": {"100 °C": {"prefactor_THz": 13.0, "log10_of_the_rate_per_second": {"r²SCAN": 0.0, "HSE06": -6.1, "DD-PBE0": -6.9, "HISS": -11.9, "HSE06, relaxed": -6.2}, "range_in_decades": 11.8}, "250 °C": {"prefactor_THz": 8.3, "log10_of_the_rate_per_second": {"r²SCAN": 3.5, "HSE06": -0.8, "DD-PBE0": -1.3, "HISS": -4.9, "HSE06, relaxed": -0.9}, "range_in_decades": 8.4}, "400 °C": {"prefactor_THz": 6.9, "log10_of_the_rate_per_second": {"r²SCAN": 5.6, "HSE06": 2.2, "DD-PBE0": 1.8, "HISS": -1.0, "HSE06, relaxed": 2.1}, "range_in_decades": 6.5}}}], "barriers_of_the_other_hops_that_were_found,_in_r²SCAN_at_the_lower_cutoff_eV": [1.11, 1.34, 1.41, 1.63, 1.72, 1.76, 1.8, 1.94], "notes": ["In r²SCAN, HSE06, DD-PBE0, HISS and relaxed HSE06, another charge's lowest form lies under the top of every hop that was found, so it may sooner change its charge in a film that has free electrons. Doing so in place may take more."]}], "note_on_the_runs": "A run of rough relaxations has up to four, with the time of all and the steps of the longest.", "run_times": ["rough r²SCAN relaxations of a search, in our DFT code, 21 runs (169 atoms): 365 to 1,432 s each on 4 vCPUs (AMD EPYC, Intel Xeon).", "rough r²SCAN bands, with their saddles and descents, in our DFT code, 40 runs (169 atoms): 228 to 5,122 s each on 4 vCPUs (AMD EPYC, Intel Xeon).", "r²SCAN saddle search and single point, in our DFT code, 3 runs (169 atoms): 186 to 453 s each on 8 vCPUs (AMD EPYC, Intel Xeon).", "single points in HSE06, DD-PBE0, HISS, with the search for lower states, in our DFT code, 6 runs (169 atoms): 40 to 50 s each on one H100.", "HSE06 saddle search and single point, in our DFT code, 3 runs (169 atoms): 28 to 42 s each on one H100.", "r²SCAN relaxation and single point, in our DFT code, 3 runs (169 atoms): 193 to 509 s each on 8 vCPUs (AMD EPYC, Intel Xeon).", "HSE06 relaxation and single point, in our DFT code, 3 runs (169 atoms): 24 to 36 s each on one H100.", "the whole cell's rough r²SCAN force constants, by finite differences, in our DFT code, 4 runs (169 atoms): 190 to 205 s each on one H100.", "the whole cell's rough r²SCAN force constants, by finite differences, in our DFT code (169 atoms): 26,622 s on 4 vCPUs (Intel Xeon)."]}